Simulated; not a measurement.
{"title": "Diffusion of Si through WC, as an interstitial", "series": ["Guests in WC, between the sites", "Si in conducting carbides, between the sites"], "method": "Plane-wave PAW DFT in our DFT code, in a neutral periodic cell of the ideal crystal, of fixed size, at 0 K, with no zero-point energy or spin–orbit coupling. The learned potential PET-OMat-S 1.0 proposed starting structures, and gives none of the values. r²SCAN relaxed them with quicker settings: a 2×2×2 k-mesh, a smearing of 0.2 eV, coarser grids, larger cores for a host's late metals, and plane waves that fade out around 390 eV. r²SCAN's energies are single points at those structures, on a 6×6×6 mesh (interpolated from a coarser one) with that cutoff at 390 eV and a search for lower electronic and magnetic states, and are extrapolated from a smearing of 0.1 eV to none. PBEsol, RPBE and optB86b-vdW gave single points on the coarse mesh, with spin only where r²SCAN has moments and with those structures stretched to each one's own lattice, and take r²SCAN's correction for the mesh. HSE06 did likewise at r²SCAN's lattice, for r²SCAN's lowest form and highest saddle alone, though a hybrid on so coarse a mesh is unreliable in a conductor.", "search": "The potential found 7 forms and tried 61 paths between them. r²SCAN then made 15 relaxations, screened the saddles that could matter by single points, and made 6 climbing-image elastic bands, from bent starts. No saddle's vibrations were calculated. The search lets the guest push out a host atom that stays near, but adds no other defect to the ideal crystal. This is diffusion through the perfect lattice, while in a real film grain boundaries are often much faster.", "definitions": "The migration barrier is the highest saddle of the lowest path found on which the guest can travel without end, over the defect's lowest form. The highest saddle over the guest's own element is the solution energy plus the barrier. The guest comes from diamond-cubic Si. The host's formation energy takes its carbon from diamond. A relaxation volume is by how much the defect would swell the crystal at a fixed shape (which the bulk modulus also assumes), and directions are on the conventional cell's three axes.", "known_errors": "Interstitials' barriers in compounds haven't been checked against measurements. In tests, a final mesh 1.6 times as dense moved 9 barriers by 0.01 eV on average (0.4% of their size, and 0.03 eV at most), and 21 vacancies' formation energies by 0.03 eV on average (1.4% of their size, and 0.13 eV at most). Cells of twice the size moved 14 barriers by 0.09 eV on average (3.0% of their size, and 0.39 eV at most), and 12 vacancies' formation energies by 0.07 eV on average (2.3% of their size, and 0.29 eV at most). VASP in our DFT code's place moved 7 barriers by 0.01 eV on average (0.3% of their size, and 0.02 eV at most), and 4 vacancies' formation energies by 0.01 eV on average (0.3% of their size, and 0.02 eV at most). The search can miss a lower path or form. Of 53 routes that a test searched again, twice as hard and with other potentials, 4 ended with a saddle or a resting form over 0.1 eV lower, and 2 with one that much higher, by up to 23% of the barrier. ", "host": {"name": "WC", "structure": "WC type", "space_group": "P-6m2 (187)", "r²SCAN lattice constants, Å": [2.913, 2.913, 2.836], "r²SCAN bulk modulus, GPa": 404, "supercell": "128 sites, at least 11.34 Å from their images", "formation energy, eV per atom": {"r²SCAN": -0.23, "PBEsol": -0.25, "RPBE": -0.2, "optB86b-vdW": -0.25}, "r²SCAN mean Bader charges, e": {"W": 1.49, "C": -1.49}, "r²SCAN chemical potentials, in eV from the pure elements'": {"W-rich": {"W": 0.0, "C": -0.46}, "C-rich": {"W": -0.46, "C": 0.0}}}, "values": {"migration barrier, eV": {"r²SCAN": 2.95, "PBEsol": 2.43, "RPBE": 2.51, "optB86b-vdW": 2.55, "HSE06": 2.94}, "solution energy, eV": {"r²SCAN": 5.55, "PBEsol": 5.53, "RPBE": 5.57, "optB86b-vdW": 5.67}, "highest saddle over the guest's own element, eV": {"r²SCAN": 8.5, "PBEsol": 7.96, "RPBE": 8.08, "optB86b-vdW": 8.22}, "directions": "That barrier is for travel within the (0 0 1) plane or any equivalent.", "migration barrier in all three dimensions (an upper bound), eV": {"r²SCAN": 5.96, "PBEsol": 5.91, "RPBE": 5.56, "optB86b-vdW": 5.67}, "agreement": "r²SCAN, PBEsol, RPBE and optB86b-vdW put the migration barrier from 2.43 to 2.95 eV, a spread of 18% of r²SCAN's value."}, "rates": {"about": "Each is log₁₀ of a rate in s⁻¹, as ν exp(−E/kT) with that functional's energy. ν is 11 THz, the frequency in a sine-shaped well of the limiting hop's r²SCAN height, length and mass. That leaves out the entropy and the number of equivalent hops, which can add two or more decades, and an error of 0.1 eV is 0.75 decades at 400 °C.", "one interstitial's passages over the highest saddle": {"100 °C": {"r²SCAN": -26.8, "PBEsol": -19.8, "RPBE": -20.9, "optB86b-vdW": -21.4}, "400 °C": {"r²SCAN": -9.1, "PBEsol": -5.2, "RPBE": -5.8, "optB86b-vdW": -6.0}, "800 °C": {"r²SCAN": -0.8, "PBEsol": 1.6, "RPBE": 1.3, "optB86b-vdW": 1.1}}}, "the lowest form, in r²SCAN": {"form": "The guest lies off the sites, 1.68 Å from the nearest.", "guest's nearest atoms' distances, Å": {"C": [1.8, 1.8, 1.8], "W": [2.33, 2.33, 2.33, 2.33, 2.33, 2.33]}, "guest's Bader charge, e": 1.76, "guest's Bader volume, Å³": 5.4, "guest's moment, μB": 0.0, "relaxation volume, Å³": 12.9, "atoms around the guest (x y z from it, Å)": "C 1.56 0.90 0.00; C 0.00 -1.80 0.00; C -1.56 0.90 0.00; W 0.00 1.79 -1.50; W -1.55 -0.89 -1.50; W 0.00 1.79 1.50; W -1.55 -0.89 1.50; W 1.55 -0.89 -1.50; W 1.55 -0.89 1.50; C -1.47 0.85 -2.85; C -1.47 0.85 2.85; C 0.00 -1.70 -2.85; C 1.47 0.85 -2.85; C 1.47 0.85 2.85; C 0.00 -1.70 2.85; C 0.00 3.39 0.00; C -2.93 -1.69 0.00; C 2.93 -1.69 0.00"}, "the highest saddle, in r²SCAN": {"on a hop in which": "an atom of C moves 1.72 Å and the guest moves 1.62 Å", "guest's nearest atoms' distances, Å": {"C": [1.95, 2.22, 2.25], "W": [2.23, 2.23, 2.26, 2.26]}, "guest's Bader charge, e": 1.02, "guest's Bader volume, Å³": 7.8, "guest's moment, μB": 0.0, "relaxation volume, Å³": 13.5, "atoms around the guest (x y z from it, Å)": "C 0.52 1.88 0.00; C -2.18 0.42 0.00; W 0.80 -1.42 1.53; W 0.80 -1.42 -1.53; C -0.70 -2.14 0.00; W -0.86 1.34 1.61; W -0.86 1.33 -1.61; W 2.19 1.25 -1.42; W 2.20 1.25 1.42; W -2.17 -1.29 1.43; W -2.17 -1.29 -1.43; C 0.73 0.40 2.86; C 0.73 0.40 -2.86; C -0.69 2.93 0.00; C 2.21 -2.17 0.00"}, "path": {"about": "Energies here are r²SCAN's with the quicker settings, over form A, which is the lowest with the final ones. These hops can be repeated without end, and each round advances the guest by 2.52 Å along [1 -1 0] on average.", "forms": {"A": {"energy, eV": 0.0, "form": "The guest lies off the sites, 1.68 Å from the nearest."}, "B": {"energy, eV": 1.9, "form": "The guest is on a site of C, 0.14 Å from its centre. An atom of C (1.9 Å from the guest) lies off the sites, 1.62 Å from an atom of C."}}, "hops": [{"from": "A", "to": "B", "in which": "an atom of C moves 1.72 Å and the guest moves 1.62 Å", "top, eV": 2.96}, {"from": "B", "to": "A", "in which": "an atom of C moves 1.72 Å and the guest moves 1.62 Å", "top, eV": 2.96}]}, "run_times": ["r²SCAN relaxation of the perfect supercell, in our DFT code (128 atoms): 47 s on 16 vCPUs (AMD EPYC).", "r²SCAN single points at the full cutoff, on the fine mesh with a search for lower electronic states, and on the coarse mesh, in our DFT code, 4 runs (128 to 129 atoms): 577 to 785 s each on 16 vCPUs (AMD EPYC).", "single points in PBEsol, RPBE, optB86b-vdW, in our DFT code, 2 runs (128 to 129 atoms): 96 to 446 s each on 8 vCPUs (AMD EPYC).", "relaxations of a reference crystal or molecule in each functional, in our DFT code, 8 runs (1 to 8 atoms): 4 to 17 s each on 8 vCPUs (AMD EPYC).", "a search for forms and paths with the learned potential PET-OMat-S 1.0, which only proposes structures (129 atoms): 2,389 s on 8 vCPUs (AMD EPYC).", "a stretch of the search for the lowest path, which is many r²SCAN relaxations and elastic bands, in our DFT code, 2 runs (129 atoms): 2,114 to 3,749 s each on 16 vCPUs (AMD EPYC, Intel Xeon).", "single points in HSE06, in our DFT code (129 atoms): 37 s on one H200."]}